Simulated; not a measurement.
{"material": "Cmcm YGe(010) on P2₁ Te₂O₅(001)", "family": "metals on semiconductors and insulators", "design": {"substrate": "Te2O5", "film": "YGe", "fit": 1}, "method": "One abrupt interface between two stoichiometric slabs in vacuum, at 0 K, with the film strained to the substrate. Indices are on the axes of each space group's standard setting. Each crystal was relaxed beforehand in r²SCAN+rVV10 in VASP. The learned potential PET-MAD ranked its faces and endings, and with D3 chose the arrangement, and but for magnetic metals and some other magnets set the film's thinning and inner displacements and each slab's far face, which DFT holds as they are. r²SCAN+rVV10 in our DFT code (PAW, 480 eV, dipole correction) relaxed up to 6 Å on each side of the interface, and the same atoms of each slab alone, for up to three pairs of endings. The values are those of the pair with the highest work of separation less the cost of its two cuts, which is the potential's less what the bare slabs gain in DFT. Band edges are those of the unstrained bulk crystals in HSE06, plus any spin–orbit shift from r²SCAN in VASP, lined up by the atoms' potentials in each slab's middle, and followed to the interface along any field there.", "check_against_measurements": {"summary": "The barriers were compared with published measurements on 249 pairs, whatever face was measured and with a pair's two barriers related by its measured gap, and were 0.45 eV off for electrons and 0.53 for holes (root mean square), with the largest misses on wide gaps. Their differences between two substrates under one metal beat predicting none, though for electrons only narrowly without the gaps of over 5 eV, but those between two metals on one substrate didn't: they were 0.44 eV off against 0.38, though 70% of those measured at 0.2 eV or more had the right sign. The works were compared with those of 62 pairs, mostly from liquid drops on ceramics or glass and then raised by 28% (the median by which the solid metals' calculated surface energies exceed their liquids' measured surface tensions), and were 0.76 J/m² too high on average, most of all on nitrides, SiC and diamond, and their differences were worse than predicting none (1.04 against 0.54 J/m²). The dipole is unchecked. Where two metals' barriers were calculated to differ by 0.65 eV or more, the measured difference was typically a third of that, so a ranking of metals is the calculation's, and may not hold in real contacts. The 25 electron barriers that were calculated at 0.6 eV or less, with 1.5 eV or more for holes, were 0.5 eV too low on average. About a fifth of the library was added after this comparison: most of its magnets, ordered alloys and semimetals, every crystal of over 24 atoms, and those with Pr, Nd or a noble gas. Eleven electron barriers with those metals, seven of them Cr's, were then 0.77 eV off, or 0.43 without Cr on BN, which was 2.2 eV too low. Three more were stopped unfinished.", "properties": {"electron barrier": {"bar": "missed, with an error in a change of substrate of 0.63 eV, against a bar of 0.40 and 1.31 for predicting no change", "least_change_taken_as_resolved": "0.65 eV"}, "hole barrier": {"bar": "missed, with an error in a change of substrate of 0.80 eV, against a bar of 0.40 and 1.71 for predicting no change", "least_change_taken_as_resolved": "0.8 eV"}}, "failed": {"a barrier's change between two metals on one substrate": "an error of 0.44 eV, against a bar of 0.40 and 0.38 for predicting no change", "work of separation": "an error in a change of 1.04 J/m², against a bar of 0.45 and 0.54 for predicting no change"}}, "known_limit": "Against measurements of liquid metals on crystals with a gap, this method's works of separation did worse than predicting no change. They are those of ideal, clean faces, and can be many times the measured ones, above all on diamond, SiC and nitrides.", "warnings": ["Nothing tests how far the two crystals would react in time, or whether this interface could be grown. Other faces, endings or oxygen contents can give very different values."], "caution": "Some of these results are doubtful; see the notes after them.", "substrate": {"formula": "Te2O5", "space_group": "P2_1", "lattice_lengths_A": [5.371, 4.681, 7.903], "face": "(001)", "cells_in_the_ending": 1, "outer_planes_before_relaxing": "O, Te at 0.8 Å, O₂ at 2.1 Å, O₂ at 3.0 Å (the cut goes through a plane of O₂, and leaves it partly filled, with O)", "on_the_relaxed_bare_face": "each element's outermost atom lies at a depth of 0.0 Å for O and 0.8 Å for Te", "hse06_gap_eV": 3.33, "r2scan_rvv10_gap_without_spin_orbit_coupling_eV": 2.56, "spin_orbit_coupling_included": true, "bare_ionisation_energy_eV": 8.28, "bare_electron_affinity_eV": 4.94}, "film": {"formula": "YGe", "space_group": "Cmcm", "lattice_lengths_A": [4.276, 10.685, 3.942], "face": "(010)", "cells_in_the_ending": 1, "outer_planes_before_relaxing": "Y, Ge at 0.6 Å, Ge at 2.4 Å, Y at 3.0 Å", "on_the_relaxed_bare_face": "each element's outermost atom lies at a depth of 0.0 Å for Y and 0.4 Å for Ge", "note": "The lattice lengths are the unstrained crystal's, and the bare levels the strained film's.", "bare_work_function_eV": 2.61}, "fit": "6 cells of YGe(010) on 4 of Te₂O₅(001), with [20-1] along [010], in 100.6 Å² and 240 atoms; the film is strained by +0.9% and −1.5% in the plane and +0.2% along its normal", "values": {"electron_barrier_eV": 0.39, "hole_barrier_eV": 2.94, "work_of_separation_J_per_m2": 2.61, "shortest_distance_across_A": 2.11, "interface_dipole_eV": -2.72}, "standard_errors": {}, "definitions": {"electron_barrier_eV": "The substrate's conduction edge less the Fermi level.", "hole_barrier_eV": "The Fermi level less the substrate's valence edge.", "work_of_separation_J_per_m2": "The energy to part the interface into two relaxed slabs, with the film still strained.", "shortest_distance_across_A": "The shortest distance between an atom of the substrate and one of the film.", "interface_dipole_eV": "How far joining raises the film's levels against the substrate's, from where a common vacuum level puts them."}, "search": ["the learned potential PET-MAD, with D3's dispersion, relaxed 32 placings of 2 pairs of endings, and has a work of separation of 2.31 J/m² for this one", "Te₂O₅ ends, before relaxing and in one cell of its face, in O, Te at 0.8 Å, O₂ at 2.1 Å, O₂ at 3.0 Å (the cut goes through a plane of O₂, and leaves it partly filled, with O)", "YGe ends, before relaxing and in one cell of its face, in Y, Ge at 0.6 Å, Ge at 2.4 Å, Y at 3.0 Å"], "other_endings": ["in the same DFT with YGe ending in Ge, Y at 0.6 Å, Y at 3.0 Å, which ranks 0.82 J/m² behind: electron barrier 0.53 eV, hole barrier 2.80 eV, dipole −1.09 eV and work of separation 1.80 J/m², with a bare work function of 4.39 eV for YGe and Y–O nearest across (its joined cell's furthest atom, of Y, moved 2.24 Å; less sure, for a rearranged joined cell and the start of a reaction or of mixing)"], "bonding": "shortest distance across 2.11 Å (Y–O, the film's atom first); contacts within 1.17 times their covalent radii and 0.7 Å of both atoms' shortest: Y–O 7.0 per nm² at 2.11–2.52 Å", "structure": {"cell_A": [[-9.362, 0.0, 0.0], [-4.681, -10.741, 0.0], [0.0, 0.0, 53.76]], "symbols": "O Te O O O O Te Te O O O O Te O O Te O O O O Te Te O O O O Te O O Te O O O O Te Te O O O O Te O O Te O O O O Te Te O O O O Te O O Te O O O O Te Te O O O O Te O O Te O O O O Te Te O O O O Te O O Te O O O O Te Te O O O O Te O O Te O O O O Te Te O O O O Te O O Te O O O O Te Te O O O O Te O O Te O O O O Te Te O O O O Te O O Te O O O O Te Te O O O O Te O O Te O O O O Te Te O O O O Te O Y Ge Ge Y Y Ge Ge Y Y Ge Ge Y Y Ge Ge Y Y Ge Ge Y Y Ge Ge Y Y Ge Ge Y Y Ge Ge Y Y Ge Ge Y Y Ge Ge Y Y Ge Ge Y Y Ge Ge Y Y Ge Ge Y Y Ge Ge Y Y Ge Ge Y Y Ge Ge Y Y Ge Ge Y Y Ge Ge Y", "substrate_atoms": 168, "positions_from_the_learned_potential_A": [[-7.6, -4.53, 7.46], [-9.09, -4.07, 8.34], [-8.41, -2.69, 9.57], [-8.94, -0.07, 9.73], [-6.36, -4.13, 10.54], [-6.29, -1.46, 10.58], [-7.53, -2.75, 11.26], [-5.21, -0.09, 11.4], [-8.63, -1.39, 12.07], [-8.69, -4.07, 12.1], [-6.57, -2.83, 12.92], [-6.04, -0.13, 13.1], [-7.01, -4.12, 14.28], [-5.37, -3.81, 15.11], [-7.71, -2.4, 15.21], [-9.35, -2.08, 16.05], [-8.38, -0.7, 17.23], [-8.92, -3.36, 17.41], [-6.3, -2.07, 18.21], [-6.31, -4.75, 18.25], [-7.53, -0.71, 18.88], [-5.19, -3.43, 19.07], [-8.65, -4.75, 19.7], [-8.64, -2.06, 19.74], [-6.58, -0.78, 20.54], [-6.04, -3.43, 20.72], [-7.01, -2.05, 21.9], [-5.37, -1.74, 22.74], [-7.71, -0.33, 22.84], [-9.35, -0.02, 23.67], [-8.38, -3.99, 24.92], [-8.97, -1.22, 25.17], [-6.34, -0.04, 25.91], [-6.2, -2.74, 25.97], [-7.54, -3.96, 26.59], [-5.15, -1.33, 26.74], [-8.57, -2.63, 27.45], [-8.64, -5.34, 27.54], [-6.5, -4.02, 28.33], [-6.03, -1.36, 28.51], [-6.82, -5.41, 29.56], [-5.3, -4.96, 30.59], [-2.92, -4.53, 7.46], [-4.41, -4.07, 8.34], [-3.73, -2.69, 9.57], [-4.26, -0.07, 9.73], [-11.04, -4.13, 10.54], [-1.61, -1.46, 10.58], [-2.85, -2.75, 11.26], [-0.53, -0.09, 11.4], [-3.95, -1.39, 12.07], [-4.0, -4.07, 12.1], [-1.89, -2.83, 12.92], [-1.36, -0.13, 13.1], [-2.33, -4.12, 14.28], [-10.05, -3.81, 15.11], [-3.03, -2.4, 15.21], [-4.67, -2.08, 16.05], [-3.7, -0.7, 17.23], [-4.24, -3.36, 17.41], [-1.62, -2.07, 18.21], [-10.99, -4.75, 18.25], [-2.85, -0.71, 18.88], [-9.87, -3.43, 19.07], [-3.97, -4.75, 19.7], [-3.96, -2.06, 19.74], [-1.9, -0.78, 20.54], [-10.72, -3.43, 20.72], [-2.33, -2.05, 21.9], [-10.05, -1.74, 22.74], [-3.03, -0.33, 22.84], [-4.67, -0.02, 23.67], [-3.8, -3.99, 24.93], [-4.18, -1.24, 25.1], [-6.37, -10.7, 25.73], [-1.57, -2.82, 25.76], [-2.85, -3.98, 26.52], [-0.67, -1.38, 26.81], [-3.84, -2.56, 27.44], [-3.95, -5.31, 27.52], [-1.84, -4.03, 28.3], [-3.07, -0.52, 30.39], [-11.67, -5.51, 29.42], [-10.23, -5.32, 30.63], [-7.6, -9.9, 7.46], [-9.09, -9.44, 8.34], [-8.41, -8.06, 9.57], [-8.94, -5.44, 9.73], [-6.36, -9.5, 10.54], [-6.29, -6.83, 10.58], [-7.53, -8.12, 11.26], [-5.21, -5.46, 11.4], [-8.63, -6.76, 12.07], [-8.69, -9.45, 12.1], [-6.57, -8.2, 12.92], [-6.04, -5.5, 13.1], [-7.01, -9.49, 14.28], [-5.37, -9.18, 15.11], [-7.71, -7.77, 15.21], [-9.35, -7.46, 16.05], [-8.38, -6.07, 17.23], [-8.92, -8.73, 17.41], [-6.3, -7.45, 18.21], [-6.31, -10.12, 18.25], [-7.53, -6.08, 18.88], [-5.19, -8.8, 19.07], [-8.65, -10.12, 19.7], [-8.64, -7.43, 19.74], [-6.58, -6.15, 20.54], [-6.04, -8.8, 20.72], [-7.01, -7.42, 21.9], [-5.37, -7.11, 22.74], [-7.71, -5.7, 22.84], [-9.35, -5.39, 23.67], [-8.48, -9.27, 24.87], [-8.84, -6.62, 25.08], [-6.32, -5.39, 25.99], [-6.22, -8.06, 25.93], [-7.51, -9.38, 26.45], [-5.14, -6.71, 26.74], [-8.53, -7.99, 27.42], [-8.73, -10.63, 27.45], [-6.64, -9.55, 28.26], [-6.01, -6.79, 28.53], [-8.0, -9.55, 29.63], [-6.75, -8.78, 30.86], [-12.28, -9.9, 7.46], [-4.41, -9.44, 8.34], [-3.73, -8.06, 9.57], [-4.26, -5.44, 9.73], [-11.04, -9.5, 10.54], [-10.97, -6.83, 10.58], [-12.21, -8.12, 11.26], [-9.89, -5.46, 11.4], [-3.95, -6.76, 12.07], [-13.37, -9.45, 12.1], [-11.25, -8.2, 12.92], [-10.72, -5.5, 13.1], [-11.69, -9.49, 14.28], [-10.05, -9.18, 15.11], [-12.39, -7.77, 15.21], [-4.67, -7.46, 16.05], [-3.7, -6.07, 17.23], [-4.24, -8.73, 17.41], [-10.98, -7.45, 18.21], [-10.99, -10.12, 18.25], [-2.85, -6.08, 18.88], [-9.87, -8.8, 19.07], [-13.33, -10.12, 19.7], [-3.96, -7.43, 19.74], [-11.26, -6.15, 20.54], [-10.72, -8.8, 20.72], [-11.69, -7.42, 21.9], [-10.05, -7.11, 22.74], [-3.03, -5.7, 22.84], [-4.67, -5.39, 23.67], [-13.05, -9.31, 24.88], [-4.18, -6.62, 25.09], [-11.02, -5.44, 25.95], [-10.86, -8.1, 25.93], [-12.18, -9.34, 26.53], [-9.79, -6.71, 26.72], [-3.88, -7.96, 27.44], [-13.28, -10.65, 27.47], [-11.31, -9.44, 28.32], [-10.72, -6.83, 28.44], [-7.36, -0.2, 29.27], [-11.02, -10.24, 30.74], [-6.89, -9.65, 46.3], [-8.06, -6.97, 45.86], [-8.84, -8.76, 44.01], [-6.11, -7.86, 43.42], [-8.84, -8.75, 41.05], [-10.01, -6.07, 40.47], [-6.89, -9.65, 38.66], [-8.06, -6.96, 38.08], [-10.8, -7.85, 35.71], [-8.07, -6.95, 35.16], [-8.85, -8.72, 33.43], [-6.13, -7.91, 32.65], [-10.79, -7.86, 46.3], [-2.6, -5.18, 45.86], [-3.38, -6.97, 44.01], [-10.01, -6.07, 43.42], [-3.38, -6.96, 41.05], [-4.55, -4.28, 40.47], [-10.79, -7.86, 38.66], [-2.6, -5.17, 38.08], [-5.33, -6.07, 35.69], [-2.62, -5.16, 35.08], [-3.38, -6.97, 33.29], [-10.02, -6.0, 32.64], [-5.33, -6.07, 46.3], [-6.5, -3.39, 45.86], [-7.28, -5.18, 44.01], [-4.55, -4.28, 43.42], [-7.28, -5.17, 41.05], [-8.45, -2.49, 40.47], [-5.33, -6.07, 38.66], [-6.5, -3.38, 38.08], [-9.25, -4.27, 35.7], [-6.5, -3.38, 35.13], [-7.31, -5.18, 33.37], [-4.64, -4.34, 32.54], [-9.23, -4.28, 46.3], [-1.04, -1.6, 45.86], [-1.82, -3.39, 44.01], [-8.45, -2.49, 43.42], [-1.82, -3.38, 41.05], [-2.99, -0.7, 40.47], [-9.23, -4.28, 38.66], [-1.04, -1.59, 38.08], [-3.77, -2.49, 35.69], [-1.04, -1.6, 35.11], [-1.86, -3.33, 33.31], [-8.46, -2.5, 32.79], [-3.77, -2.49, 46.3], [-9.62, -10.55, 45.86], [-5.72, -1.6, 44.01], [-2.99, -0.7, 43.42], [-5.72, -1.59, 41.05], [-11.57, -9.65, 40.47], [-3.77, -2.49, 38.66], [-9.62, -10.54, 38.08], [-7.67, -0.71, 35.7], [-9.62, -10.55, 35.13], [-5.71, -1.66, 33.34], [-2.96, -0.62, 32.51], [-7.67, -0.7, 46.3], [-4.16, -8.76, 45.86], [-4.94, -10.55, 44.01], [-11.57, -9.65, 43.42], [-4.94, -10.54, 41.05], [-6.11, -7.86, 40.47], [-7.67, -0.7, 38.66], [-4.16, -8.75, 38.08], [-6.89, -9.65, 35.69], [-4.15, -8.75, 35.11], [-4.91, -10.58, 33.34], [-11.51, -9.68, 32.68]], "relaxed_positions_A": [[-7.6, -4.53, 7.46], [-9.09, -4.07, 8.34], [-8.41, -2.69, 9.57], [-8.94, -0.07, 9.73], [-6.36, -4.13, 10.54], [-6.29, -1.46, 10.58], [-7.53, -2.75, 11.26], [-5.21, -0.09, 11.4], [-8.63, -1.39, 12.07], [-8.69, -4.07, 12.1], [-6.57, -2.83, 12.92], [-6.04, -0.13, 13.1], [-7.01, -4.12, 14.28], [-5.37, -3.81, 15.11], [-7.71, -2.4, 15.21], [-9.35, -2.08, 16.05], [-8.38, -0.7, 17.23], [-8.92, -3.36, 17.41], [-6.3, -2.07, 18.21], [-6.31, -4.75, 18.25], [-7.53, -0.71, 18.88], [-5.19, -3.43, 19.07], [-8.65, -4.75, 19.7], [-8.64, -2.06, 19.74], [-6.58, -0.78, 20.54], [-6.04, -3.43, 20.72], [-7.01, -2.05, 21.9], [-5.37, -1.74, 22.74], [-7.71, -0.33, 22.84], [-9.35, -0.02, 23.67], [-8.34, -4.06, 24.84], [-8.96, -1.27, 25.08], [-6.38, -0.1, 25.74], [-6.12, -2.92, 25.76], [-7.45, -4.03, 26.47], [-5.22, -1.43, 26.79], [-8.4, -2.63, 27.3], [-8.63, -5.34, 27.39], [-6.46, -4.07, 28.22], [-7.76, -0.36, 30.77], [-6.74, -5.46, 29.47], [-5.26, -5.03, 30.53], [-2.92, -4.53, 7.46], [-4.41, -4.07, 8.34], [-3.73, -2.69, 9.57], [-4.26, -0.07, 9.73], [-11.04, -4.13, 10.54], [-1.61, -1.46, 10.58], [-2.85, -2.75, 11.26], [-0.53, -0.09, 11.4], [-3.95, -1.39, 12.07], [-4.0, -4.07, 12.1], [-1.89, -2.83, 12.92], [-1.36, -0.13, 13.1], [-2.33, -4.12, 14.28], [-10.05, -3.81, 15.11], [-3.03, -2.4, 15.21], [-4.67, -2.08, 16.05], [-3.7, -0.7, 17.23], [-4.24, -3.36, 17.41], [-1.62, -2.07, 18.21], [-10.99, -4.75, 18.25], [-2.85, -0.71, 18.88], [-9.87, -3.43, 19.07], [-3.97, -4.75, 19.7], [-3.96, -2.06, 19.74], [-1.9, -0.78, 20.54], [-10.72, -3.43, 20.72], [-2.33, -2.05, 21.9], [-10.05, -1.74, 22.74], [-3.03, -0.33, 22.84], [-4.67, -0.02, 23.67], [-3.67, -4.07, 24.85], [-4.26, -1.25, 25.1], [-6.39, -10.83, 25.71], [-1.42, -2.99, 25.74], [-2.77, -4.06, 26.48], [-0.58, -1.46, 26.76], [-3.67, -2.63, 27.3], [-3.96, -5.37, 27.37], [-1.84, -4.23, 28.25], [-2.83, -0.06, 30.53], [-11.63, -5.72, 29.36], [-10.22, -5.41, 30.53], [-7.6, -9.9, 7.46], [-9.09, -9.44, 8.34], [-8.41, -8.06, 9.57], [-8.94, -5.44, 9.73], [-6.36, -9.5, 10.54], [-6.29, -6.83, 10.58], [-7.53, -8.12, 11.26], [-5.21, -5.46, 11.4], [-8.63, -6.76, 12.07], [-8.69, -9.45, 12.1], [-6.57, -8.2, 12.92], [-6.04, -5.5, 13.1], [-7.01, -9.49, 14.28], [-5.37, -9.18, 15.11], [-7.71, -7.77, 15.21], [-9.35, -7.46, 16.05], [-8.38, -6.07, 17.23], [-8.92, -8.73, 17.41], [-6.3, -7.45, 18.21], [-6.31, -10.12, 18.25], [-7.53, -6.08, 18.88], [-5.19, -8.8, 19.07], [-8.65, -10.12, 19.7], [-8.64, -7.43, 19.74], [-6.58, -6.15, 20.54], [-6.04, -8.8, 20.72], [-7.01, -7.42, 21.9], [-5.37, -7.11, 22.74], [-7.71, -5.7, 22.84], [-9.35, -5.39, 23.67], [-8.35, -9.3, 24.8], [-8.85, -6.69, 24.99], [-6.33, -5.54, 25.89], [-6.12, -8.19, 25.89], [-7.47, -9.47, 26.43], [-5.09, -6.79, 26.65], [-8.4, -7.94, 27.3], [-8.71, -10.56, 27.37], [-6.59, -9.51, 28.23], [-5.88, -6.81, 28.4], [-7.92, -9.24, 29.6], [-6.78, -8.05, 30.57], [-12.28, -9.9, 7.46], [-4.41, -9.44, 8.34], [-3.73, -8.06, 9.57], [-4.26, -5.44, 9.73], [-11.04, -9.5, 10.54], [-10.97, -6.83, 10.58], [-12.21, -8.12, 11.26], [-9.89, -5.46, 11.4], [-3.95, -6.76, 12.07], [-13.37, -9.45, 12.1], [-11.25, -8.2, 12.92], [-10.72, -5.5, 13.1], [-11.69, -9.49, 14.28], [-10.05, -9.18, 15.11], [-12.39, -7.77, 15.21], [-4.67, -7.46, 16.05], [-3.7, -6.07, 17.23], [-4.24, -8.73, 17.41], [-10.98, -7.45, 18.21], [-10.99, -10.12, 18.25], [-2.85, -6.08, 18.88], [-9.87, -8.8, 19.07], [-13.33, -10.12, 19.7], [-3.96, -7.43, 19.74], [-11.26, -6.15, 20.54], [-10.72, -8.8, 20.72], [-11.69, -7.42, 21.9], [-10.05, -7.11, 22.74], [-3.03, -5.7, 22.84], [-4.67, -5.39, 23.67], [-13.03, -9.31, 24.82], [-4.17, -6.69, 25.0], [-11.02, -5.58, 25.88], [-10.78, -8.23, 25.96], [-12.15, -9.49, 26.46], [-9.74, -6.78, 26.65], [-3.78, -8.0, 27.35], [-13.44, -10.62, 27.31], [-11.4, -9.69, 28.32], [-10.57, -6.96, 28.37], [-8.23, 1.07, 29.54], [-11.97, -8.43, 30.62], [-6.98, -9.39, 46.24], [-8.15, -6.71, 45.8], [-8.93, -8.5, 43.95], [-6.2, -7.6, 43.36], [-8.93, -8.49, 40.99], [-10.1, -5.81, 40.41], [-6.98, -9.39, 38.6], [-8.15, -6.7, 38.02], [-10.88, -7.61, 35.64], [-8.15, -6.7, 35.08], [-8.96, -8.51, 33.3], [-6.24, -7.6, 32.58], [-10.88, -7.6, 46.24], [-2.69, -4.92, 45.8], [-3.47, -6.71, 43.95], [-10.1, -5.81, 43.36], [-3.47, -6.7, 40.99], [-4.64, -4.02, 40.41], [-10.88, -7.6, 38.6], [-2.69, -4.91, 38.02], [-5.43, -5.8, 35.63], [-2.69, -4.91, 35.05], [-3.48, -6.69, 33.33], [-10.11, -5.79, 32.62], [-5.42, -5.81, 46.24], [-6.59, -3.13, 45.8], [-7.37, -4.92, 43.95], [-4.64, -4.02, 43.36], [-7.37, -4.91, 40.99], [-8.54, -2.23, 40.41], [-5.42, -5.81, 38.6], [-6.59, -3.12, 38.02], [-9.31, -3.99, 35.61], [-6.59, -3.13, 35.04], [-7.42, -4.85, 33.26], [-4.71, -4.12, 32.46], [-9.32, -4.02, 46.24], [-1.13, -1.34, 45.8], [-1.91, -3.13, 43.95], [-8.54, -2.23, 43.36], [-1.91, -3.12, 40.99], [-3.08, -0.44, 40.41], [-9.32, -4.02, 38.6], [-1.13, -1.33, 38.02], [-3.86, -2.25, 35.62], [-1.13, -1.34, 35.06], [-1.89, -3.1, 33.23], [-8.47, -1.91, 32.31], [-3.86, -2.23, 46.24], [-9.71, -10.29, 45.8], [-5.81, -1.34, 43.95], [-3.08, -0.44, 43.36], [-5.81, -1.33, 40.99], [-11.66, -9.39, 40.41], [-3.86, -2.23, 38.6], [-9.71, -10.28, 38.02], [-7.76, -0.45, 35.62], [-9.71, -10.3, 35.07], [-5.79, -1.38, 33.31], [-3.06, -0.45, 32.59], [-7.76, -0.44, 46.24], [-4.25, -8.5, 45.8], [-5.03, -10.29, 43.95], [-11.66, -9.39, 43.36], [-5.03, -10.28, 40.99], [-6.2, -7.6, 40.41], [-7.76, -0.44, 38.6], [-4.25, -8.49, 38.02], [-6.99, -9.38, 35.65], [-4.25, -8.48, 35.1], [-5.05, -10.24, 33.37], [-11.69, -9.44, 32.52]], "largest_force_eV_per_A": 0.037}, "notes_on_the_results": {"warnings": ["Te₂O₅'s bare levels, and so the dipole, are those of its partly filled plane, and may be far from a real surface's. So may the line-up, where the crystals hardly bond.", "The joined cell has rearranged, moving an atom of O in Te₂O₅ by 3.1 Å, and another search could end elsewhere.", "The crystals have begun to react or mix, and the values include that. These atoms have lost at least half of their shortest bonds to their own crystal, and are bonded to the other: 2 O of Te₂O₅ (from Te to Y)."]}, "run_times": ["structure search with the learned potential PET-MAD and D3 (240 atoms): 959 s on 16 vCPUs (AMD EPYC).", "r²SCAN+rVV10 potentials and edges of a bulk crystal in our DFT code (14 atoms): 13 s on 16 vCPUs (AMD EPYC).", "HSE06 band edges of a bulk crystal in our DFT code (14 atoms): 17 s on 16 vCPUs (AMD EPYC).", "r²SCAN+rVV10 relaxation of a slab in our DFT code, 4 runs (72 to 240 atoms): 100 to 2,658 s each on 16 vCPUs (AMD EPYC, Intel Xeon).", "r²SCAN+rVV10 single point of a slab in our DFT code, 2 runs (240 atoms): 414 to 504 s each on 60 vCPUs (AMD EPYC, Intel Xeon).", "r²SCAN+rVV10 single point of a slab in our DFT code, 2 runs (72 to 168 atoms): 75 to 370 s each on 16 vCPUs (AMD EPYC).", "r²SCAN+rVV10 relaxation of a slab in our DFT code (72 atoms): 437 s on 16 vCPUs (Intel Xeon).", "r²SCAN+rVV10 single point of a slab in our DFT code (72 atoms): 310 s on 16 vCPUs (AMD EPYC)."]}